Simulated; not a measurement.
{"series": "NH₂ replaced by X (1.7 per nm²), on a rearranged form of amorphous Si₃N₄ with NH₂ and NH", "what_changes": "the halogen X", "about": "These values are gathered from the members' own records, and the series may have further members that aren't given here. A pair of members is compared in the methods that have both. The methods disagree on it if two put it in opposite orders, each by more than any stated margin, and it's otherwise too close to tell if one is within that margin. Signs are counted likewise. A percentage is null where the mean size is within the margin. Agreement between methods doesn't show that they're right.", "quantities": [{"quantity": "the mean energy of NH₂(surface) + HX(g) → X(surface) + NH₃(g), in eV", "methods_and_checks": ["r²SCAN+rVV10, on the lowest structures that a search on learned potentials and DFT's relaxations found. A mean or a change counts from the starting surface. RPBE, rev-vdW-DF2 and HSE06 are single points on the r²SCAN+rVV10 structures and lattice, and of those only rev-vdW-DF2 has dispersion. The cell keeps the untreated lattice, so a modified layer can be strained. Energies have no zero-point, thermal or spin–orbit terms, and none is a barrier. These values haven't been checked against measurements. The starting surface is a rearranged form, which a search with nothing added found below the surface as it was first made."], "members": [{"member": "F", "note": "The added atoms lie on the surface, and break none of its back bonds.", "r²SCAN+rVV10": -0.98, "RPBE": -1.09, "rev-vdW-DF2": -0.9, "HSE06": -1.01}, {"member": "Cl", "note": "The added atoms lie on the surface, and break none of its back bonds.", "r²SCAN+rVV10": -0.47, "RPBE": -0.52, "rev-vdW-DF2": -0.46, "HSE06": -0.48}, {"member": "Br", "note": "The added atoms lie on the surface, and break none of its back bonds.", "r²SCAN+rVV10": -0.44, "RPBE": -0.46, "rev-vdW-DF2": -0.42, "HSE06": -0.43}], "agreement": {"margin": 0.03, "all methods": {"on_each_member's_sign": {"agree": 3, "disagree": 0}, "on_each_pair's_order": {"agree": 2, "disagree": 0, "too_close_to_tell": 1}}, "RPBE against r²SCAN+rVV10": {"on_each_member's_sign": {"agree": 3, "disagree": 0}, "on_each_pair's_order": {"agree": 2, "disagree": 0, "too_close_to_tell": 1}, "mean_difference": -0.06, "mean_absolute_difference_as_percent_of_the_mean_size": 9.5, "mean_absolute_difference_in_changes_between_members_as_percent_of_their_mean_size": 16.7}, "rev-vdW-DF2 against r²SCAN+rVV10": {"on_each_member's_sign": {"agree": 3, "disagree": 0}, "on_each_pair's_order": {"agree": 2, "disagree": 0, "too_close_to_tell": 1}, "mean_difference": 0.0367, "mean_absolute_difference_as_percent_of_the_mean_size": 5.8, "mean_absolute_difference_in_changes_between_members_as_percent_of_their_mean_size": 13.0}, "HSE06 against r²SCAN+rVV10": {"on_each_member's_sign": {"agree": 3, "disagree": 0}, "on_each_pair's_order": {"agree": 2, "disagree": 0, "too_close_to_tell": 1}, "mean_difference": -0.01, "mean_absolute_difference_as_percent_of_the_mean_size": 2.6, "mean_absolute_difference_in_changes_between_members_as_percent_of_their_mean_size": 7.4}}}, {"quantity": "the rise of the vacuum level over the slab's inside, in eV", "methods_and_checks": ["r²SCAN+rVV10, on the lowest structures that a search on learned potentials and DFT's relaxations found. A mean or a change counts from the starting surface. RPBE, rev-vdW-DF2 and HSE06 are single points on the r²SCAN+rVV10 structures and lattice, and of those only rev-vdW-DF2 has dispersion. The cell keeps the untreated lattice, so a modified layer can be strained. Energies have no zero-point, thermal or spin–orbit terms, and none is a barrier. These values haven't been checked against measurements. The starting surface is a rearranged form, which a search with nothing added found below the surface as it was first made."], "members": [{"member": "F", "r²SCAN+rVV10": 0.49, "RPBE": 0.47, "rev-vdW-DF2": 0.47, "HSE06": 0.5}, {"member": "Cl", "r²SCAN+rVV10": 0.68, "RPBE": 0.67, "rev-vdW-DF2": 0.66, "HSE06": 0.69}, {"member": "Br", "r²SCAN+rVV10": 0.74, "RPBE": 0.73, "rev-vdW-DF2": 0.71, "HSE06": 0.75}], "agreement": {"margin": 0.03, "all methods": {"on_each_member's_sign": {"agree": 3, "disagree": 0}, "on_each_pair's_order": {"agree": 3, "disagree": 0}}, "RPBE against r²SCAN+rVV10": {"on_each_member's_sign": {"agree": 3, "disagree": 0}, "on_each_pair's_order": {"agree": 3, "disagree": 0}, "mean_difference": -0.0133, "mean_absolute_difference_as_percent_of_the_mean_size": 2.1, "mean_absolute_difference_in_changes_between_members_as_percent_of_their_mean_size": 4.0}, "rev-vdW-DF2 against r²SCAN+rVV10": {"on_each_member's_sign": {"agree": 3, "disagree": 0}, "on_each_pair's_order": {"agree": 3, "disagree": 0}, "mean_difference": -0.0233, "mean_absolute_difference_as_percent_of_the_mean_size": 3.7, "mean_absolute_difference_in_changes_between_members_as_percent_of_their_mean_size": 4.0}, "HSE06 against r²SCAN+rVV10": {"on_each_member's_sign": {"agree": 3, "disagree": 0}, "on_each_pair's_order": {"agree": 3, "disagree": 0}, "mean_difference": 0.01, "mean_absolute_difference_as_percent_of_the_mean_size": 1.6, "mean_absolute_difference_in_changes_between_members_as_percent_of_their_mean_size": 0.0}}}]}